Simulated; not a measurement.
{"series": "Thermal ALD on NiSi(111) from Ni(CO)4", "what_changes": "the co-reactant", "about": "These values are gathered from the members' own records, and the series may have further members that aren't given here. A pair of members is compared in the methods that have both. The methods disagree on it if two put it in opposite orders, each by more than any stated margin, and it's otherwise too close to tell if one is within that margin. Signs are counted likewise. A percentage is null where the mean size is within the margin. Agreement between methods doesn't show that they're right.", "quantities": [{"quantity": "the width of the film's window of self-limited growth up to 400 °C, in K (25 for each temperature in it)", "methods_and_checks": ["Our own mean-field simulations of thermal ALD on one face of the film, every 25 °C from 50 to 650 °C, with rate constants from plane-wave DFT: rev-vdW-DF2's structures and vibrations, and each functional's single points. Doses are 10 Pa of the precursor for 2 s and 100 Pa of each co-reactant for 10 s. optB88-vdW is close kin to rev-vdW-DF2, and RPBE has no dispersion, which can give a molecule a false barrier to landing. The model has only the film's own surface and buries free carbon only where a quantity says so, so it can miss the decomposition that ends a real window. It assumes that by-products never return, so that an uphill cycle can run, that a dose of Si or B limits itself, and that just one layer of a compound film can react in a cycle, and mixes freely. It also assumes that H and a co-reactant's own species don't crowd the precursor's, though in DFT's layers they do. Many windows rest on that, so a note gives rev-vdW-DF2's value with shared crowding where it differs. Each cycle has its own list of steps, whose choice can change a carbon-bearing precursor's growth hundreds of times, and decide whether there is any. A full layer can jam, since a step's products need their whole size in it, which can give a false lack of growth. Growth can be very sensitive to those sizes: making one residue 7% smaller cut one cycle's a hundredfold, and giving fragments that differ only in H their own sizes, in place of one, moved some onsets by over 200 K, in several functionals alike. Growth counts as the film's where it's near its composition, the precursor doesn't go on depositing with its residues, and no one foreign solid stays favoured, with over one atom a nm² of its foreign elements on the face, through all the doses (in unlimited growth, the precursor's) of the last cycle, or of most of the last ones where they swing. One usually is after some dose, so a real film may be impure. Growth doesn't count as self-limited where a longer dose of the precursor, or of a co-reactant with Al or Zn, was found to raise the deposit steeply, to several layers. All four functionals put every checked deposition from a halide, a carbonyl or RuO4 too far uphill, by about half of its enthalpy's mean size, so a lack of growth, or etching, may be false even where they agree. This model missed our pass mark against published processes (70% of each outcome right, and temperatures within 50 K, better than guessing their median and 75% in order). So did an earlier version, whose cases guided its changes. It ran at its own doses, on flat faces, and is fitted to no case, but wasn't built blind to any. Growth counted, self-limited or not, at any temperature that the paper tried, unless one foreign solid stayed favoured. The figures are rev-vdW-DF2's. Its new cases are too few for a pass. Of 6 processes that grew the metal, it grew it in 3, but all of those are just old cases with one more dose. In 6 that grew an oxide or a nitride, it grew no metal, but nothing else either. For 7 precursors, its temperatures of decomposition were a mean 219 K from the published ones (42% of the absolute temperature; +162 K with its sign), or 120 K (23%; +40 K) if their carbon can become graphite, against 85 K for guessing their median. Many of the published ones are only upper bounds, and one is disputed. On the old cases, which are no test of the changes, it grew the metal in 19 of the 24 that did (RPBE in 4, and rev-vdW-DF2 in 2 if every adsorbate crowds every other), and wrongly in 3 of the 11 that didn't. It was off by 78 K (16%; +58 K) in 18 lowest reported temperatures of growth, against 47 K for guessing, and by 267 K (50%; +255 K) in 8 of decomposition, or 126 K (24%; +37 K) with graphite, against 86 K. Temperatures outside 50 to 650 °C count as those ends, and without graphite 9 of the 15 precursors didn't decompose below 650 °C. Most of the processes that grew the metal burn the ligands of Ru, Rh or Ir, and none confirms the model's growth from a chloride, or of a silicide or an aluminide. The model also missed our pass mark on published processes for Co, Cu, Ni, Pt, W and four nitrides, with no silicide or aluminide among them. They were listed beforehand, but the model was then changed after runs on closely related cycles, and a few weren't calculated. In rev-vdW-DF2 it grew the metal in 13 of 15 that did (7 if every adsorbate crowds every other, and 4 in RPBE), though two of those were only a Cu precursor's own decomposition. The count stayed at 13 until more of nitrogen's steps were added, which made it 14, but that came after these results had been seen, so the gain is no test. It grew the metal in just 2 of 12 more that had been set aside as poorer tests. It grew a conducting nitride in 2 of 10 that did, and only from 450 °C. Of 28 that gave an oxide, another nitride or nothing, it wrongly grew the conductor in 11 (4 with that crowding), and nothing in 14. With O₂ or O₃ as the only co-reactant, all 12 processes of Co, Cu, Ni and W really gave oxides, but it gave the metal in 7. It was off by a mean 122 K (23% of the absolute temperature; +89 K with its sign) in 11 lowest reported temperatures of growth, most of all on the nitrides, against 79 K for guessing their median. In 11 temperatures of decomposition, many only bounds and none on Cu or Ni, it was off by 264 K (51%; +264 K), or 135 K (26%; +84 K) with graphite, against 66 K. Those figures count as 650 °C the 2 that didn't grow below that, and the 7 that didn't decompose (1 with graphite)."], "members": [{"member": "Si2Cl6 and then H2", "note": "Any metal from the precursor by itself grows at this compound face's rates, though it would soon cover the face, so such growth may be false. The precursor's carbon has no sink in the model's main runs, so any that stays shuts the face, and limits the growth by assumption. A lack of deposition by the precursor alone, or a window's upper end, is therefore no sign that it's stable. In the other limit, if its carbon can also become graphite with no barrier, which may be too easy, the precursor alone first goes on depositing at 250 °C in rev-vdW-DF2. Only bare C atoms and chains become graphite, so any other fragments can jam the face, and delay that by over 100 K.", "r²SCAN+rVV10": 0.0, "optB88-vdW": 0.0, "RPBE": 0.0}, {"member": "Si2H6", "note": "Any metal from the precursor by itself grows at this compound face's rates, though it would soon cover the face, so such growth may be false. The precursor's carbon has no sink in the model's main runs, so any that stays shuts the face, and limits the growth by assumption. A lack of deposition by the precursor alone, or a window's upper end, is therefore no sign that it's stable. In the other limit, if its carbon can also become graphite with no barrier, which may be too easy, the precursor alone first goes on depositing at 250 °C in rev-vdW-DF2. Only bare C atoms and chains become graphite, so any other fragments can jam the face, and delay that by over 100 K. Growth counts as self-limited at 250 °C in rev-vdW-DF2, but may not be saturated, since at up to 100 K less the deposit rises steeply with a longer dose. In rev-vdW-DF2 at 275 to 400 °C a dose converts or removes nearly all of the main solid in the one layer within reach, so with a deeper reach it might go on.", "r²SCAN+rVV10": 0.0, "optB88-vdW": 0.0, "RPBE": 0.0}, {"member": "Si3H8", "note": "Any metal from the precursor by itself grows at this compound face's rates, though it would soon cover the face, so such growth may be false. The precursor's carbon has no sink in the model's main runs, so any that stays shuts the face, and limits the growth by assumption. A lack of deposition by the precursor alone, or a window's upper end, is therefore no sign that it's stable. In the other limit, if its carbon can also become graphite with no barrier, which may be too easy, the precursor alone first goes on depositing at 250 °C in rev-vdW-DF2. Only bare C atoms and chains become graphite, so any other fragments can jam the face, and delay that by over 100 K. Growth counts as self-limited at 250 °C in rev-vdW-DF2, but may not be saturated, since at up to 100 K less the deposit rises steeply with a longer dose. In rev-vdW-DF2 at 275 to 400 °C a dose converts or removes nearly all of the main solid in the one layer within reach, so with a deeper reach it might go on.", "r²SCAN+rVV10": 0.0, "optB88-vdW": 0.0, "RPBE": 0.0}, {"member": "SiCl4 and then H2", "note": "Any metal from the precursor by itself grows at this compound face's rates, though it would soon cover the face, so such growth may be false. The precursor's carbon has no sink in the model's main runs, so any that stays shuts the face, and limits the growth by assumption. A lack of deposition by the precursor alone, or a window's upper end, is therefore no sign that it's stable. In the other limit, if its carbon can also become graphite with no barrier, which may be too easy, the precursor alone first goes on depositing at 250 °C in rev-vdW-DF2. Only bare C atoms and chains become graphite, so any other fragments can jam the face, and delay that by over 100 K.", "r²SCAN+rVV10": 0.0, "optB88-vdW": 0.0, "RPBE": 0.0}, {"member": "SiH2Cl2", "note": "Any metal from the precursor by itself grows at this compound face's rates, though it would soon cover the face, so such growth may be false. The precursor's carbon has no sink in the model's main runs, so any that stays shuts the face, and limits the growth by assumption. A lack of deposition by the precursor alone, or a window's upper end, is therefore no sign that it's stable. In the other limit, if its carbon can also become graphite with no barrier, which may be too easy, the precursor alone first goes on depositing at 250 °C in rev-vdW-DF2. Only bare C atoms and chains become graphite, so any other fragments can jam the face, and delay that by over 100 K.", "r²SCAN+rVV10": 0.0, "optB88-vdW": 0.0, "RPBE": 0.0}, {"member": "SiH2I2", "note": "Any metal from the precursor by itself grows at this compound face's rates, though it would soon cover the face, so such growth may be false. The precursor's carbon has no sink in the model's main runs, so any that stays shuts the face, and limits the growth by assumption. A lack of deposition by the precursor alone, or a window's upper end, is therefore no sign that it's stable. In the other limit, if its carbon can also become graphite with no barrier, which may be too easy, the precursor alone first goes on depositing at 250 °C in rev-vdW-DF2. Only bare C atoms and chains become graphite, so any other fragments can jam the face, and delay that by over 100 K. ", "r²SCAN+rVV10": 0.0, "optB88-vdW": 0.0, "RPBE": 0.0}, {"member": "SiH3CH3", "note": "Any metal from the precursor by itself grows at this compound face's rates, though it would soon cover the face, so such growth may be false. The precursor's carbon has no sink in the model's main runs, so any that stays shuts the face, and limits the growth by assumption. A lack of deposition by the precursor alone, or a window's upper end, is therefore no sign that it's stable. In the other limit, if its carbon can also become graphite with no barrier, which may be too easy, the precursor alone first goes on depositing at 250 °C in rev-vdW-DF2. Only bare C atoms and chains become graphite, so any other fragments can jam the face, and delay that by over 100 K. At 375 °C in rev-vdW-DF2 the cycles don't settle, but swing, and their mean is given. Such swings need the model's uniform layer, and may not be real. In rev-vdW-DF2 at 325 to 400 °C a dose converts or removes nearly all of the main solid in the one layer within reach, so with a deeper reach it might go on.", "r²SCAN+rVV10": 0.0, "optB88-vdW": 0.0, "RPBE": 0.0}, {"member": "SiH3Cl", "note": "Any metal from the precursor by itself grows at this compound face's rates, though it would soon cover the face, so such growth may be false. The precursor's carbon has no sink in the model's main runs, so any that stays shuts the face, and limits the growth by assumption. A lack of deposition by the precursor alone, or a window's upper end, is therefore no sign that it's stable. In the other limit, if its carbon can also become graphite with no barrier, which may be too easy, the precursor alone first goes on depositing at 250 °C in rev-vdW-DF2. Only bare C atoms and chains become graphite, so any other fragments can jam the face, and delay that by over 100 K.", "r²SCAN+rVV10": 0.0, "optB88-vdW": 0.0, "RPBE": 0.0}, {"member": "SiH3N(CH3)2", "note": "Any metal from the precursor by itself grows at this compound face's rates, though it would soon cover the face, so such growth may be false. The precursor's carbon has no sink in the model's main runs, so any that stays shuts the face, and limits the growth by assumption. A lack of deposition by the precursor alone, or a window's upper end, is therefore no sign that it's stable. In the other limit, if its carbon can also become graphite with no barrier, which may be too easy, the precursor alone first goes on depositing at 250 °C in rev-vdW-DF2. Only bare C atoms and chains become graphite, so any other fragments can jam the face, and delay that by over 100 K. Growth counts as self-limited at 325 °C in rev-vdW-DF2, though it's unlimited at a lower temperature. Only thresholds tell the two apart, so it may still rise in step with the dose. In rev-vdW-DF2 at 325 to 400 °C a dose converts or removes nearly all of the main solid in the one layer within reach, so with a deeper reach it might go on.", "r²SCAN+rVV10": 0.0, "optB88-vdW": 0.0, "RPBE": 0.0}, {"member": "SiH4", "note": "With shared crowding, 125 K. Any metal from the precursor by itself grows at this compound face's rates, though it would soon cover the face, so such growth may be false. The precursor's carbon has no sink in the model's main runs, so any that stays shuts the face, and limits the growth by assumption. A lack of deposition by the precursor alone, or a window's upper end, is therefore no sign that it's stable. In the other limit, if its carbon can also become graphite with no barrier, which may be too easy, the precursor alone first goes on depositing at 250 °C in rev-vdW-DF2. Only bare C atoms and chains become graphite, so any other fragments can jam the face, and delay that by over 100 K. In rev-vdW-DF2 at 275 to 400 °C a dose converts or removes nearly all of the main solid in the one layer within reach, so with a deeper reach it might go on.", "r²SCAN+rVV10": 0.0, "optB88-vdW": 0.0, "RPBE": 0.0}, {"member": "SiH4 and then H2", "note": "With shared crowding, 125 K. Any metal from the precursor by itself grows at this compound face's rates, though it would soon cover the face, so such growth may be false. The precursor's carbon has no sink in the model's main runs, so any that stays shuts the face, and limits the growth by assumption. A lack of deposition by the precursor alone, or a window's upper end, is therefore no sign that it's stable. In the other limit, if its carbon can also become graphite with no barrier, which may be too easy, the precursor alone first goes on depositing at 250 °C in rev-vdW-DF2. Only bare C atoms and chains become graphite, so any other fragments can jam the face, and delay that by over 100 K. In rev-vdW-DF2 at 275 to 400 °C a dose converts or removes nearly all of the main solid in the one layer within reach, so with a deeper reach it might go on.", "r²SCAN+rVV10": 0.0, "RPBE": 0.0}, {"member": "SiHCl3 and then H2", "note": "Any metal from the precursor by itself grows at this compound face's rates, though it would soon cover the face, so such growth may be false. The precursor's carbon has no sink in the model's main runs, so any that stays shuts the face, and limits the growth by assumption. A lack of deposition by the precursor alone, or a window's upper end, is therefore no sign that it's stable. In the other limit, if its carbon can also become graphite with no barrier, which may be too easy, the precursor alone first goes on depositing at 250 °C in rev-vdW-DF2. Only bare C atoms and chains become graphite, so any other fragments can jam the face, and delay that by over 100 K.", "r²SCAN+rVV10": 0.0, "optB88-vdW": 0.0, "RPBE": 0.0}]}]}